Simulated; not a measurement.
{"solid": "PdP3", "about": "A crystal that was calculated as a possible film or rival in conductors' atomic layer deposition. It may be unstable, or no solid at these temperatures. It was relaxed from a database's structure, with no shaking. No other forms were searched, so this needn't be the lowest or the usual one.", "method": "Plane-wave PAW DFT, with no Hubbard U or spin–orbit coupling. rev-vdW-DF2 made the structures, and the other functionals are single points on those. Each energy had a search for lower electronic states, and is extrapolated to no smearing. optB88-vdW is close kin to rev-vdW-DF2, so their agreement shows little, and RPBE has no dispersion, which leaves layered and molecular crystals strained or unbound. Every functional's thermal terms come from rev-vdW-DF2's harmonic phonons (by phonopy), at a fixed volume, with no electronic, magnetic or configurational entropy. Melting, sublimation and other changes of phase are ignored.", "lab_check": "This sort of solid hasn't been checked against measurements here.", "formation_in_eV_an_atom": {"from": "solid Pd and black phosphorus", "static_energy": {"rev-vdW-DF2": -0.277, "r²SCAN+rVV10": -0.293, "optB88-vdW": -0.249, "RPBE": -0.282}, "agreement_on_that": "The methods agree on the sign, and range over 0.04 eV an atom, or 16% of their mean.", "enthalpy_at_298_K": {"rev-vdW-DF2": -0.277, "r²SCAN+rVV10": -0.293, "optB88-vdW": -0.249, "RPBE": -0.282}, "free_energy_at_200_°C": {"rev-vdW-DF2": -0.266, "r²SCAN+rVV10": -0.282, "optB88-vdW": -0.238, "RPBE": -0.271}, "free_energy_at_300_°C": {"rev-vdW-DF2": -0.264, "r²SCAN+rVV10": -0.28, "optB88-vdW": -0.236, "RPBE": -0.269}, "free_energy_at_400_°C": {"rev-vdW-DF2": -0.261, "r²SCAN+rVV10": -0.278, "optB88-vdW": -0.233, "RPBE": -0.266}}, "in_rev-vdW-DF2": {"space_group": "Im-3 (204)", "volume_in_Å³_an_atom": 17.25, "shortest_distances_in_Å": {"P–P": 2.226, "P–Pd": 2.439}, "structure": {"cell": {"a_Å": 7.104, "b_Å": 7.104, "c_Å": 7.104, "alpha": 109.471, "beta": 109.471, "gamma": 109.471}, "fractional_positions": "P 0.8643 0.6369 0.5011; P 0.1357 0.3631 0.4989; P 0.1357 0.6369 0.7726; P 0.8643 0.3631 0.2274; P 0.6369 0.5011 0.8643; P 0.3631 0.4989 0.1357; P 0.6369 0.7726 0.1357; P 0.3631 0.2274 0.8643; P 0.5011 0.8643 0.6369; P 0.4989 0.1357 0.3631; P 0.7726 0.1357 0.6369; P 0.2274 0.8643 0.3631; Pd 0.5000 0.5000 0.5000; Pd 0.5000 0.0000 0.0000; Pd 0.0000 0.5000 0.0000; Pd 0.0000 0.0000 0.5000"}, "phonons": {"atoms_in_the_supercell": 32, "highest_in_cm⁻¹_with_no_LO–TO_splitting": 432, "zero_point_energy_in_eV_an_atom": 0.047, "entropy_at_298_K_in_J/K_a_mole_of_formula_units": 97.6}}, "doubts": ["All four functionals make solid Pd a weak ferromagnet, which the real metal isn't. The energies of formation count from that state."], "run_times": ["rev-vdW-DF2 relaxation of a crystal (16 atoms): 7 s on 16 vCPUs (AMD EPYC).", "rev-vdW-DF2 single point, with a search for lower electronic states (16 atoms): 61 s on 16 vCPUs (Intel Xeon).", "r²SCAN+rVV10 single point, with a search for lower electronic states (16 atoms): 46 s on 16 vCPUs (AMD EPYC).", "optB88-vdW single point, with a search for lower electronic states (16 atoms): 17 s on 16 vCPUs (AMD EPYC).", "RPBE single point, with a search for lower electronic states (16 atoms): 11 s on 16 vCPUs (AMD EPYC).", "rev-vdW-DF2 forces for phonopy's finite displacements, in the DFT code (32 atoms): 119 s on 16 vCPUs (Intel Xeon)."]}